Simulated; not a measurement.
{"material": "R-3m Ba₃As₂O₈(0001) on Fddd Ag₂SeO₄(001)", "family": "junctions of semiconductors and insulators", "design": {"substrate": "Ag2SeO4", "film": "Ba3As2O8", "fit": 1}, "method": "One abrupt interface between two stoichiometric slabs in vacuum, at 0 K, with the film strained to the substrate. Indices are on the axes of each space group's standard setting. Each crystal was relaxed beforehand in r²SCAN+rVV10 in VASP. The learned potential PET-MAD ranked its faces and endings, and with D3 chose the arrangement, and but for magnetic metals and some other magnets set the film's thinning and inner displacements and each slab's far face, which DFT holds as they are. r²SCAN+rVV10 in our DFT code (PAW, 480 eV, dipole correction) relaxed up to 6 Å on each side of the interface, and the same atoms of each slab alone, for up to three pairs of endings. The values are those of the pair with the highest work of separation less the cost of its two cuts, which is the potential's less what the bare slabs gain in DFT. Band edges are those of the unstrained bulk crystals in HSE06, plus any spin–orbit shift from r²SCAN in VASP, lined up by the atoms' potentials in each slab's middle, and followed to the interface along any field there.", "check_against_measurements": {"summary": "The valence offsets were compared with published measurements on 103 pairs, whatever face was measured, and the conduction offsets on 40, many of them derived from measured gaps. They were 0.91 and 0.93 eV off (root mean square). Half of the valence offsets were within 0.38 eV, but 19 missed by over 1 eV, and the worst by 3.9 eV. Sorted afterwards, those with a face that is said to be made neutral by a partly filled plane, or with a warning of a field, did no better than predicting no change, and those with a gap of over 6 eV were about 1.2 eV off. The work and the dipole are unchecked. About a fifth of the library was added after this comparison: most of its magnets, ordered alloys and semimetals, every crystal of over 24 atoms, and those with Pr, Nd or a noble gas.", "properties": {"valence offset": {"bar": "missed, with a mean error in a change of 0.92 eV, against a bar of 0.35 and 1.76 for predicting no change", "least_change_taken_as_resolved": "0.95 eV"}, "conduction offset": {"bar": "missed, with a mean error in a change of 0.70 eV, against a bar of 0.35 and 1.42 for predicting no change", "least_change_taken_as_resolved": "0.95 eV"}}}, "known_limit": "Our DFT code often warns that a k-mesh, which is shifted off Γ, lacks the crystal's symmetry. For 107 bulk crystals with that warning, the HSE06 gaps were within 0.1 eV of VASP's. Its effect on the slabs is untested.", "warnings": ["Nothing tests how far the two crystals would react in time, or whether this interface could be grown. Other faces, endings or oxygen contents can give very different values."], "substrate": {"formula": "Ag2SeO4", "space_group": "Fddd", "lattice_lengths_A": [5.957, 10.39, 12.924], "face": "(001)", "cells_in_the_ending": 1, "outer_planes_before_relaxing": "O₂, Ag₂Se at 1.0 Å, O₂ at 1.9 Å", "on_the_relaxed_bare_face": "each element's outermost atom lies at a depth of 0.0 Å for O, 0.9 Å for Se and 1.0 Å for Ag", "hse06_gap_eV": 2.03, "r2scan_rvv10_gap_without_spin_orbit_coupling_eV": 0.72, "spin_orbit_coupling_included": true, "bare_ionisation_energy_eV": 7.26, "bare_electron_affinity_eV": 5.22}, "film": {"formula": "Ba3As2O8", "space_group": "R-3m", "lattice_lengths_A": [5.752, 5.752, 21.204], "face": "(0001)", "cells_in_the_ending": 1, "outer_planes_before_relaxing": "Ba, O₃ at 0.6 Å, As at 1.1 Å, BaO₂ at 2.7 Å", "on_the_relaxed_bare_face": "each element's outermost atom lies at a depth of 0.0 Å for Ba, 0.4 Å for O and 1.0 Å for As", "note": "The lattice lengths are the unstrained crystal's, and the bare levels the strained film's.", "hse06_gap_eV": 6.27, "r2scan_rvv10_gap_without_spin_orbit_coupling_eV": 5.1, "spin_orbit_coupling_included": true, "bare_ionisation_energy_eV": 5.83, "bare_electron_affinity_eV": -0.44}, "fit": "1 cell of Ba₃As₂O₈(0001) on 1 of Ag₂SeO₄(001), with [11-20] along [100], in 30.9 Å² and 88 atoms; the film is strained by +4.3% and +3.6% in the plane and −2.1% along its normal", "values": {"valence_offset_eV": -0.74, "conduction_offset_eV": 3.49, "work_of_separation_J_per_m2": 0.55, "shortest_distance_across_A": 2.32, "interface_dipole_eV": -2.17, "alignment": "straddling (type I), with the lower conduction edge in Ag₂SeO₄ and the higher valence edge in Ag₂SeO₄"}, "standard_errors": {}, "definitions": {"valence_offset_eV": "The film's valence edge less the substrate's.", "conduction_offset_eV": "The film's conduction edge less the substrate's.", "work_of_separation_J_per_m2": "The energy to part the interface into two relaxed slabs, with the film still strained.", "shortest_distance_across_A": "The shortest distance between an atom of the substrate and one of the film.", "interface_dipole_eV": "How far joining raises the film's levels against the substrate's, from where a common vacuum level puts them."}, "search": ["the learned potential PET-MAD, with D3's dispersion, relaxed 32 placings, and has a work of separation of 0.53 J/m² for this one", "Ag₂SeO₄ ends, before relaxing and in one cell of its face, in O₂, Ag₂Se at 1.0 Å, O₂ at 1.9 Å", "Ba₃As₂O₈ ends, before relaxing and in one cell of its face, in Ba, O₃ at 0.6 Å, As at 1.1 Å, BaO₂ at 2.7 Å"], "other_endings": [], "bonding": "shortest distance across 2.32 Å (O–Ag, the film's atom first); contacts within 1.17 times their covalent radii and 0.7 Å of both atoms' shortest: O–Ag 3.2 per nm² at 2.32 Å, Ba–O 6.5 per nm² at 2.80–2.83 Å, Ba–Ag 3.2 per nm² at 3.41 Å", "structure": {"cell_A": [[5.957, 0.0, 0.0], [-2.979, 5.195, 0.0], [0.0, 0.0, 56.0]], "symbols": "O O Ag Ag Se O O O O Ag Ag Se O O O O Ag Ag Se O O O O Ag Ag Se O O O O Ag Ag Se O O O O Ag Ag Se O O O O Ag Ag Se O O Ba O O O As O Ba O As O O O Ba Ba O O O As O Ba O As O O O Ba Ba O O O As O Ba O As O O O Ba", "substrate_atoms": 49, "positions_from_the_learned_potential_A": [[2.04, 4.18, 6.94], [0.94, 1.03, 6.94], [0.07, 3.35, 7.93], [2.9, 1.87, 7.94], [-0.0, 0.01, 7.84], [4.98, 0.99, 8.78], [-2.0, 4.22, 8.78], [2.43, 1.61, 10.27], [0.54, 3.59, 10.27], [-1.54, 4.46, 11.13], [4.52, 0.74, 11.13], [1.49, 2.6, 11.2], [2.43, 3.59, 12.15], [0.55, 1.6, 12.15], [-0.94, 4.2, 13.47], [3.91, 0.99, 13.47], [2.98, 3.3, 14.42], [0.0, 1.89, 14.42], [2.98, 0.0, 14.42], [2.04, 0.99, 15.38], [0.94, 4.2, 15.38], [-0.55, 1.6, 16.7], [3.53, 3.59, 16.7], [1.49, 4.49, 17.65], [1.49, 0.7, 17.65], [-1.49, 2.6, 17.65], [-0.55, 3.59, 18.61], [3.53, 1.6, 18.61], [2.04, 4.2, 19.93], [0.94, 0.99, 19.93], [-0.0, 3.3, 20.88], [2.98, 1.89, 20.88], [0.0, 0.0, 20.88], [5.02, 0.99, 21.84], [-2.04, 4.2, 21.84], [2.43, 1.6, 23.16], [0.55, 3.59, 23.16], [-1.35, 4.58, 24.12], [4.61, 0.87, 24.13], [1.55, 2.66, 24.11], [2.53, 3.75, 24.88], [0.71, 1.74, 25.21], [-0.55, 4.15, 26.45], [3.82, 1.35, 26.34], [3.02, 3.44, 27.13], [-0.14, 2.22, 27.92], [3.15, 0.18, 27.31], [2.01, 0.9, 28.26], [1.43, 4.7, 28.18], [3.34, 1.33, 49.06], [0.56, 1.48, 48.61], [1.61, 4.06, 48.62], [-1.14, 3.67, 48.61], [0.35, 3.07, 48.04], [3.33, 1.32, 46.67], [-2.63, 4.8, 46.61], [0.35, 3.07, 46.35], [3.33, 1.33, 44.98], [3.14, 2.93, 44.45], [2.04, 0.37, 44.44], [4.81, 0.7, 44.44], [0.35, 3.06, 43.85], [-2.63, 4.8, 42.3], [0.53, 4.93, 41.7], [4.61, 2.3, 41.71], [1.85, 1.97, 41.71], [3.33, 1.33, 41.14], [-2.63, 4.79, 39.78], [0.35, 3.06, 39.61], [3.33, 1.34, 39.45], [-2.63, 4.79, 38.08], [0.16, 1.2, 37.53], [2.04, 3.83, 37.52], [-1.15, 4.16, 37.52], [3.32, 1.33, 36.93], [0.35, 3.07, 35.38], [3.41, 3.19, 34.9], [1.73, 0.47, 34.73], [4.88, 0.35, 34.88], [-2.65, 4.79, 34.3], [0.04, 2.69, 32.81], [3.48, 1.48, 32.66], [3.14, 4.65, 32.64], [0.39, 3.09, 31.2], [0.15, 4.73, 30.94], [-0.74, 2.23, 30.2], [1.93, 2.57, 30.77], [-2.54, 4.82, 30.2]], "relaxed_positions_A": [[2.04, 4.18, 6.94], [0.94, 1.03, 6.94], [0.07, 3.35, 7.93], [2.9, 1.87, 7.94], [-0.0, 0.01, 7.84], [4.98, 0.99, 8.78], [-2.0, 4.22, 8.78], [2.43, 1.61, 10.27], [0.54, 3.59, 10.27], [-1.54, 4.46, 11.13], [4.52, 0.74, 11.13], [1.49, 2.6, 11.2], [2.43, 3.59, 12.15], [0.55, 1.6, 12.15], [-0.94, 4.2, 13.47], [3.91, 0.99, 13.47], [2.98, 3.3, 14.42], [0.0, 1.89, 14.42], [2.98, 0.0, 14.42], [2.04, 0.99, 15.38], [0.94, 4.2, 15.38], [-0.55, 1.6, 16.7], [3.53, 3.59, 16.7], [1.49, 4.49, 17.65], [1.49, 0.7, 17.65], [-1.49, 2.6, 17.65], [-0.55, 3.59, 18.61], [3.53, 1.6, 18.61], [2.04, 4.2, 19.93], [0.94, 0.99, 19.93], [0.0, 3.3, 20.88], [2.98, 1.89, 20.88], [0.0, 0.0, 20.88], [5.02, 0.99, 21.84], [-2.04, 4.2, 21.84], [2.43, 1.6, 23.16], [0.55, 3.59, 23.16], [-1.35, 4.6, 24.13], [4.62, 0.86, 24.12], [1.54, 2.66, 24.1], [2.53, 3.75, 24.88], [0.72, 1.74, 25.2], [-0.53, 4.14, 26.42], [3.85, 1.33, 26.32], [3.03, 3.4, 27.12], [-0.15, 2.26, 27.93], [3.17, 0.17, 27.29], [2.03, 0.89, 28.23], [1.45, 4.69, 28.16], [3.33, 1.33, 49.04], [0.56, 1.48, 48.6], [1.6, 4.06, 48.6], [-1.15, 3.67, 48.6], [0.34, 3.07, 48.02], [3.32, 1.32, 46.65], [-2.64, 4.8, 46.59], [0.34, 3.07, 46.33], [3.32, 1.33, 44.96], [3.13, 2.94, 44.43], [2.03, 0.37, 44.43], [4.8, 0.7, 44.43], [0.34, 3.07, 43.83], [-2.64, 4.8, 42.28], [0.53, 4.93, 41.68], [4.61, 2.3, 41.69], [1.84, 1.97, 41.69], [3.32, 1.34, 41.12], [-2.64, 4.79, 39.76], [0.34, 3.07, 39.6], [3.32, 1.34, 39.43], [-2.64, 4.8, 38.07], [0.16, 1.2, 37.51], [2.03, 3.84, 37.5], [-1.16, 4.16, 37.5], [3.32, 1.33, 36.91], [0.34, 3.07, 35.36], [3.41, 3.19, 34.88], [1.72, 0.48, 34.7], [4.87, 0.35, 34.84], [-2.65, 4.79, 34.28], [0.06, 2.66, 32.77], [3.47, 1.51, 32.65], [3.14, 4.62, 32.62], [0.4, 3.1, 31.17], [0.16, 4.74, 30.93], [-0.75, 2.26, 30.17], [1.93, 2.58, 30.71], [-2.54, 4.85, 30.18]], "largest_force_eV_per_A": 0.068}, "notes_on_the_results": {"warnings": ["In the slab of Ba₃As₂O₈, the elements' potentials have shifted from the bulk's by amounts that differ by 0.28 eV, and their mean places its edges."]}, "run_times": ["structure search with the learned potential PET-MAD and D3 (88 atoms): 341 s on 16 vCPUs (AMD EPYC).", "r²SCAN+rVV10 potentials and edges of a bulk crystal in our DFT code, 2 runs (13 to 14 atoms): 7 to 8 s each on 16 vCPUs (AMD EPYC).", "HSE06 band edges of a bulk crystal in our DFT code, 2 runs (13 to 14 atoms): 15 to 20 s each on 16 vCPUs (AMD EPYC).", "r²SCAN+rVV10 relaxation of a slab in our DFT code, 3 runs (39 to 88 atoms): 67 to 252 s each on 16 vCPUs (AMD EPYC, Intel Xeon).", "r²SCAN+rVV10 single point of a slab in our DFT code, 3 runs (39 to 88 atoms): 26 to 107 s each on 16 vCPUs (AMD EPYC, Intel Xeon)."]}